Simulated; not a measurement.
{"material": "P6₃/mmc Sr(10-11) on Ia-3 Mg₃P₂(110)", "family": "metals on semiconductors and insulators", "design": {"substrate": "Mg3P2", "film": "Sr", "fit": 1}, "method": "One abrupt interface between two stoichiometric slabs in vacuum, at 0 K, with the film strained to the substrate. Indices are on the axes of each space group's standard setting. Each crystal was relaxed beforehand in r²SCAN+rVV10 in VASP. The learned potential PET-MAD ranked its faces and endings, and with D3 chose the arrangement, and but for magnetic metals and some other magnets set the film's thinning and inner displacements and each slab's far face, which DFT holds as they are. r²SCAN+rVV10 in our DFT code (PAW, 480 eV, dipole correction) relaxed up to 6 Å on each side of the interface, and the same atoms of each slab alone, for up to three pairs of endings. The values are those of the pair with the highest work of separation less the cost of its two cuts, which is the potential's less what the bare slabs gain in DFT. Band edges are those of the unstrained bulk crystals in HSE06, plus any spin–orbit shift from r²SCAN in VASP, lined up by the atoms' potentials in each slab's middle, and followed to the interface along any field there.", "check_against_measurements": {"summary": "The barriers were compared with published measurements on 249 pairs, whatever face was measured and with a pair's two barriers related by its measured gap, and were 0.45 eV off for electrons and 0.53 for holes (root mean square), with the largest misses on wide gaps. Their differences between two substrates under one metal beat predicting none, though for electrons only narrowly without the gaps of over 5 eV, but those between two metals on one substrate didn't: they were 0.44 eV off against 0.38, though 70% of those measured at 0.2 eV or more had the right sign. The works were compared with those of 62 pairs, mostly from liquid drops on ceramics or glass and then raised by 28% (the median by which the solid metals' calculated surface energies exceed their liquids' measured surface tensions), and were 0.76 J/m² too high on average, most of all on nitrides, SiC and diamond, and their differences were worse than predicting none (1.04 against 0.54 J/m²). The dipole is unchecked. Where two metals' barriers were calculated to differ by 0.65 eV or more, the measured difference was typically a third of that, so a ranking of metals is the calculation's, and may not hold in real contacts. The 25 electron barriers that were calculated at 0.6 eV or less, with 1.5 eV or more for holes, were 0.5 eV too low on average. About a fifth of the library was added after this comparison: most of its magnets, ordered alloys and semimetals, every crystal of over 24 atoms, and those with Pr, Nd or a noble gas. Eleven electron barriers with those metals, seven of them Cr's, were then 0.77 eV off, or 0.43 without Cr on BN, which was 2.2 eV too low. Three more were stopped unfinished.", "properties": {"electron barrier": {"bar": "missed, with an error in a change of substrate of 0.63 eV, against a bar of 0.40 and 1.31 for predicting no change", "least_change_taken_as_resolved": "0.65 eV"}, "hole barrier": {"bar": "missed, with an error in a change of substrate of 0.80 eV, against a bar of 0.40 and 1.71 for predicting no change", "least_change_taken_as_resolved": "0.8 eV"}}, "failed": {"a barrier's change between two metals on one substrate": "an error of 0.44 eV, against a bar of 0.40 and 0.38 for predicting no change", "work of separation": "an error in a change of 1.04 J/m², against a bar of 0.45 and 0.54 for predicting no change"}}, "known_limit": "Against measurements of liquid metals on crystals with a gap, this method's works of separation did worse than predicting no change. They are those of ideal, clean faces, and can be many times the measured ones, above all on diamond, SiC and nitrides.", "warnings": ["Only those faces of Mg₃P₂ that have small cells were tried, so it may have one of lower energy.", "Nothing tests how far the two crystals would react in time, or whether this interface could be grown. Other faces, endings or oxygen contents can give very different values."], "substrate": {"formula": "Mg3P2", "space_group": "Ia-3", "lattice_lengths_A": [11.969, 11.969, 11.969], "face": "(110)", "cells_in_the_ending": 1, "outer_planes_before_relaxing": "Mg₄P₃, Mg₂P at 0.4 Å, Mg₃P₃ at 2.2 Å, Mg₃P at 2.5 Å", "on_the_relaxed_bare_face": "each element's outermost atom lies at a depth of 0.0 Å for P and 0.3 Å for Mg", "hse06_gap_eV": 2.23, "r2scan_rvv10_gap_without_spin_orbit_coupling_eV": 1.91, "spin_orbit_coupling_included": false, "bare_ionisation_energy_eV": 5.54, "bare_electron_affinity_eV": 3.31}, "film": {"formula": "Sr", "space_group": "P6_3/mmc", "lattice_lengths_A": [4.275, 4.275, 7.102], "face": "(10-11)", "cells_in_the_ending": 1, "outer_planes_before_relaxing": "Sr, Sr at 0.5 Å", "note": "The lattice lengths are the unstrained crystal's, and the bare levels the strained film's.", "bare_work_function_eV": 2.59}, "fit": "6 cells of Sr(10-11) on 2 of Mg₃P₂(110), with [01-1-1] along [1-1-1], in 202.6 Å² and 248 atoms; the film is strained by +2.5% and −3.8% in the plane and +0.4% along its normal", "values": {"electron_barrier_eV": 0.43, "hole_barrier_eV": 1.8, "work_of_separation_J_per_m2": 1.15, "shortest_distance_across_A": 2.9, "interface_dipole_eV": -1.14}, "standard_errors": {"interface_dipole_eV": 0.04, "shortest_distance_across_A": 0.01}, "definitions": {"electron_barrier_eV": "The substrate's conduction edge less the Fermi level.", "hole_barrier_eV": "The Fermi level less the substrate's valence edge.", "work_of_separation_J_per_m2": "The energy to part the interface into two relaxed slabs, with the film still strained.", "shortest_distance_across_A": "The shortest distance between an atom of the substrate and one of the film.", "interface_dipole_eV": "How far joining raises the film's levels against the substrate's, from where a common vacuum level puts them.", "standard_errors": "Rough allowances for tied endings, a field in a slab, charge in r²SCAN's bands or a semimetal's gap on the k-mesh. They aren't statistical, and leave out the method's own error."}, "search": ["the learned potential PET-MAD, with D3's dispersion, relaxed 32 placings of 2 pairs of endings, and has a work of separation of 1.12 J/m² for this one", "Mg₃P₂ ends, before relaxing and in one cell of its face, in Mg₄P₃, Mg₂P at 0.4 Å, Mg₃P₃ at 2.2 Å, Mg₃P at 2.5 Å", "Sr ends, before relaxing and in one cell of its face, in Sr, Sr at 0.5 Å"], "other_endings": ["in the same DFT with Mg₃P₂ ending in Mg₃P₃, Mg₃P at 0.5 Å, Mg₄P₃ at 2.3 Å, Mg₂P at 2.5 Å, which ranks 0.01 J/m² behind: electron barrier 0.43 eV, hole barrier 1.80 eV, dipole −1.05 eV and work of separation 1.15 J/m², with a bare ionisation energy of 5.44 eV for Mg₃P₂ and Sr–P nearest across (its joined cell's furthest atom, of Sr, moved 0.71 Å)", "another pair of endings ties with the first, in this ranking or in the potential's alone, so its values could have come first"], "bonding": "shortest distance across 2.90 Å (Sr–P, the film's atom first); contacts within 1.17 times their covalent radii and 0.7 Å of both atoms' shortest: Sr–P 5.9 per nm² at 2.90–3.24 Å, Sr–Mg 8.4 per nm² at 3.44–3.91 Å", "structure": {"cell_A": [[10.365, 0.0, 0.0], [3.455, 19.544, 0.0], [0.0, 0.0, 46.08]], "symbols": "Mg Mg P Mg P P Mg P Mg Mg P Mg Mg Mg P P Mg Mg Mg P Mg Mg P Mg P P Mg P Mg Mg P Mg Mg Mg P P Mg Mg Mg P Mg Mg P Mg P P Mg P Mg Mg P Mg Mg Mg P P Mg Mg Mg P Mg Mg P Mg P P Mg P Mg Mg P Mg Mg Mg P P Mg Mg Mg P Mg Mg P Mg P P Mg P Mg Mg P Mg Mg Mg P P Mg Mg Mg P Mg Mg P Mg P P Mg P Mg Mg P Mg Mg Mg P P Mg Mg Mg P Mg Mg P Mg P P Mg P Mg Mg P Mg Mg Mg P P Mg Mg Mg P Mg Mg P Mg P P Mg P Mg Mg P Mg Mg Mg P P Mg Mg Mg P Mg Mg P Mg P P Mg P Mg Mg P Mg Mg Mg P P Mg Mg Mg P Mg Mg P Mg P P Mg P Mg Mg P Mg Mg Mg P P Mg Mg Mg P Sr Sr Sr Sr Sr Sr Sr Sr Sr Sr Sr Sr Sr Sr Sr Sr Sr Sr Sr Sr Sr Sr Sr Sr Sr Sr Sr Sr Sr Sr Sr Sr Sr Sr Sr Sr Sr Sr Sr Sr Sr Sr Sr Sr Sr Sr Sr Sr", "substrate_atoms": 200, "positions_from_the_learned_potential_A": [[0.94, 4.81, 7.22], [4.31, 2.54, 7.21], [4.99, 0.21, 7.07], [7.43, 6.69, 7.48], [1.79, 2.48, 7.29], [5.17, 7.39, 7.22], [2.83, 7.98, 7.51], [8.85, 4.7, 7.45], [9.72, 2.34, 7.75], [2.65, 0.11, 7.8], [1.91, 6.11, 9.12], [5.89, 8.78, 9.19], [5.91, 1.01, 9.26], [4.55, 5.99, 9.22], [5.06, 3.52, 9.43], [8.44, 8.3, 9.35], [7.56, 3.78, 9.49], [2.45, 3.57, 9.56], [9.77, 6.09, 9.53], [8.47, 1.34, 9.62], [9.53, 9.65, 11.25], [2.42, 7.32, 11.3], [5.01, 7.45, 11.33], [9.76, 2.58, 11.49], [8.64, 4.9, 11.53], [5.18, 0.01, 11.53], [7.49, 7.2, 11.58], [1.89, 2.33, 11.7], [4.51, 2.47, 11.74], [7.74, 0.1, 11.79], [8.8, 8.44, 13.43], [7.52, 3.68, 13.49], [4.51, 6.28, 13.49], [9.76, 6.0, 13.55], [1.89, 6.34, 13.63], [8.8, 1.45, 13.63], [2.4, 3.87, 13.71], [11.33, 8.79, 13.77], [0.97, 0.98, 13.77], [5.02, 3.78, 13.83], [4.42, 9.77, 15.47], [7.74, 7.52, 15.52], [8.47, 5.0, 15.55], [4.28, 2.16, 15.69], [5.18, 7.33, 15.75], [1.73, 2.44, 15.75], [9.54, 2.73, 15.8], [1.89, 9.66, 15.95], [2.63, 7.14, 15.97], [5.94, 4.89, 16.02], [8.8, 1.11, 17.66], [2.49, 3.9, 17.72], [9.4, 5.87, 17.72], [1.06, 1.01, 17.78], [8.47, 8.32, 17.86], [5.02, 3.43, 17.86], [10.97, 8.66, 17.95], [5.85, 8.37, 18.0], [6.3, 1.2, 18.0], [1.56, 6.22, 18.06], [6.08, 4.79, 19.7], [9.31, 2.41, 19.76], [1.56, 2.56, 19.78], [2.85, 7.46, 19.92], [5.18, -0.0, 19.98], [8.64, 4.89, 19.98], [4.06, 2.31, 20.03], [5.35, 7.21, 20.18], [7.97, 7.36, 20.2], [11.19, 4.98, 20.25], [5.35, 3.57, 21.87], [10.98, 8.58, 21.95], [1.04, 1.36, 21.91], [6.29, 1.11, 21.96], [8.78, 1.44, 22.13], [1.9, 6.35, 22.09], [5.86, 8.78, 22.13], [7.87, 3.9, 22.18], [4.42, 5.89, 22.21], [8.48, 8.68, 22.31], [0.99, 4.86, 23.89], [4.22, 2.65, 23.85], [4.97, 0.11, 23.99], [7.7, 7.06, 24.15], [1.71, 2.41, 24.15], [5.16, 7.39, 24.2], [2.59, 7.59, 24.28], [8.8, 4.81, 24.33], [9.55, 2.35, 24.4], [5.91, 19.54, 24.48], [1.9, 5.87, 26.12], [6.01, 9.0, 25.96], [6.37, 1.32, 25.59], [4.55, 6.03, 26.28], [5.1, 3.44, 26.17], [8.44, 8.29, 26.42], [7.62, 3.95, 26.5], [2.53, 3.38, 26.34], [9.75, 6.11, 26.28], [8.64, 1.5, 26.61], [7.85, 14.58, 7.22], [11.22, 12.31, 7.21], [11.9, 9.98, 7.07], [3.97, 16.46, 7.48], [8.7, 12.25, 7.29], [12.08, 17.17, 7.22], [9.74, 17.75, 7.51], [5.4, 14.47, 7.45], [6.26, 12.11, 7.75], [9.56, 9.88, 7.8], [8.82, 15.89, 9.12], [12.8, 18.56, 9.19], [2.46, 10.78, 9.26], [11.46, 15.76, 9.22], [11.97, 13.29, 9.43], [4.99, 18.07, 9.35], [4.1, 13.55, 9.49], [9.36, 13.34, 9.56], [6.31, 15.86, 9.53], [5.01, 11.12, 9.62], [6.07, 19.43, 11.25], [9.33, 17.09, 11.3], [11.92, 17.23, 11.33], [6.3, 12.35, 11.49], [5.19, 14.67, 11.53], [12.09, 9.78, 11.53], [4.03, 16.98, 11.58], [8.8, 12.11, 11.7], [11.42, 12.25, 11.74], [4.28, 9.87, 11.79], [5.35, 18.21, 13.43], [4.06, 13.45, 13.49], [11.42, 16.06, 13.49], [6.3, 15.77, 13.55], [8.8, 16.11, 13.63], [5.35, 11.22, 13.63], [9.31, 13.64, 13.71], [7.88, 18.56, 13.77], [7.88, 10.76, 13.77], [11.93, 13.55, 13.83], [11.33, 19.54, 15.47], [4.28, 17.29, 15.52], [5.02, 14.77, 15.55], [11.19, 11.93, 15.69], [12.09, 17.1, 15.75], [8.64, 12.22, 15.75], [6.08, 12.5, 15.8], [8.8, 19.43, 15.95], [9.54, 16.91, 15.97], [12.85, 14.66, 16.02], [5.35, 10.88, 17.66], [9.4, 13.68, 17.72], [5.94, 15.64, 17.72], [7.97, 10.79, 17.78], [5.02, 18.09, 17.86], [11.93, 13.21, 17.86], [7.52, 18.43, 17.95], [12.76, 18.15, 18.0], [2.85, 10.98, 18.0], [8.47, 16.0, 18.06], [2.63, 14.56, 19.7], [5.85, 12.18, 19.76], [8.47, 12.33, 19.78], [9.76, 17.23, 19.92], [1.73, 9.77, 19.98], [5.18, 14.66, 19.98], [10.97, 12.09, 20.03], [12.26, 16.99, 20.18], [4.51, 17.13, 20.2], [7.74, 14.75, 20.25], [12.24, 13.32, 21.92], [7.51, 18.31, 21.91], [7.97, 11.2, 21.99], [2.84, 10.88, 22.02], [5.35, 11.24, 22.14], [8.8, 16.1, 22.11], [12.77, 18.53, 22.12], [4.42, 13.68, 22.2], [11.32, 15.65, 22.2], [5.02, 18.43, 22.3], [7.95, 14.64, 23.98], [11.18, 12.39, 24.0], [11.94, 9.88, 24.08], [4.26, 16.84, 24.16], [8.63, 12.16, 24.37], [12.07, 17.15, 24.19], [9.51, 17.4, 24.26], [5.41, 14.61, 24.34], [6.06, 12.08, 24.47], [9.42, 9.7, 24.51], [8.79, 15.84, 26.19], [12.92, 18.81, 25.89], [2.57, 10.75, 26.26], [11.41, 15.75, 26.2], [11.94, 13.22, 26.31], [4.96, 18.17, 26.38], [4.05, 13.66, 26.25], [9.39, 13.37, 26.56], [6.27, 16.0, 26.4], [5.08, 11.24, 26.71], [7.36, 14.49, 39.01], [8.65, 18.5, 38.5], [4.59, 15.1, 35.8], [8.78, 15.79, 35.25], [4.73, 12.43, 32.56], [6.11, 16.32, 31.88], [9.3, 16.13, 29.09], [6.42, 13.2, 28.7], [10.23, 11.23, 39.01], [11.53, 15.24, 38.5], [7.47, 11.84, 35.8], [11.66, 12.53, 35.25], [7.62, 9.2, 32.45], [8.99, 13.04, 31.89], [12.34, 13.0, 29.2], [9.39, 10.34, 28.32], [2.75, 7.97, 39.01], [4.05, 11.99, 38.5], [10.34, 8.58, 35.8], [4.17, 9.27, 35.25], [10.49, 5.91, 32.41], [11.82, 9.85, 31.97], [4.74, 9.71, 29.26], [1.81, 7.21, 28.67], [5.63, 4.72, 39.01], [6.92, 8.73, 38.5], [2.86, 5.33, 35.8], [7.05, 6.02, 35.25], [2.93, 2.62, 32.46], [4.36, 6.6, 32.06], [7.59, 6.73, 28.98], [4.66, 3.81, 29.02], [8.51, 1.46, 39.01], [9.8, 5.47, 38.5], [5.74, 2.07, 35.8], [9.93, 2.76, 35.25], [9.22, 18.97, 32.49], [7.32, 3.32, 32.01], [10.32, 3.19, 28.76], [7.44, 0.29, 28.97], [4.48, 17.75, 39.01], [2.32, 2.21, 38.5], [12.07, 18.36, 35.8], [5.9, 19.05, 35.25], [12.17, 15.73, 32.48], [10.19, 0.04, 31.98], [3.07, 0.11, 28.42], [3.61, 16.72, 28.68]], "relaxed_positions_A": [[0.94, 4.81, 7.22], [4.31, 2.54, 7.21], [4.99, 0.21, 7.07], [7.43, 6.69, 7.48], [1.79, 2.48, 7.29], [5.17, 7.39, 7.22], [2.83, 7.98, 7.51], [8.85, 4.7, 7.45], [9.72, 2.34, 7.75], [2.65, 0.11, 7.8], [1.91, 6.11, 9.12], [5.89, 8.78, 9.19], [5.91, 1.01, 9.26], [4.55, 5.99, 9.22], [5.06, 3.52, 9.43], [8.44, 8.3, 9.35], [7.56, 3.78, 9.49], [2.45, 3.57, 9.56], [9.77, 6.09, 9.53], [8.47, 1.34, 9.62], [9.53, 9.65, 11.25], [2.42, 7.32, 11.3], [5.01, 7.45, 11.33], [9.76, 2.58, 11.49], [8.64, 4.9, 11.53], [5.18, 0.01, 11.53], [7.49, 7.2, 11.58], [1.89, 2.33, 11.7], [4.51, 2.47, 11.74], [7.74, 0.1, 11.79], [8.8, 8.44, 13.43], [7.52, 3.68, 13.49], [4.51, 6.28, 13.49], [9.76, 6.0, 13.55], [1.89, 6.34, 13.63], [8.8, 1.45, 13.63], [2.4, 3.87, 13.71], [11.33, 8.79, 13.77], [0.97, 0.98, 13.77], [5.02, 3.78, 13.83], [4.42, 9.77, 15.47], [7.74, 7.52, 15.52], [8.47, 5.0, 15.55], [4.28, 2.16, 15.69], [5.18, 7.33, 15.75], [1.73, 2.44, 15.75], [9.54, 2.73, 15.8], [1.89, 9.66, 15.95], [2.63, 7.14, 15.97], [5.94, 4.89, 16.02], [8.8, 1.11, 17.66], [2.49, 3.9, 17.72], [9.4, 5.87, 17.72], [1.06, 1.01, 17.78], [8.47, 8.32, 17.86], [5.02, 3.43, 17.86], [10.97, 8.66, 17.95], [5.85, 8.37, 18.0], [6.3, 1.2, 18.0], [1.56, 6.22, 18.06], [6.08, 4.79, 19.7], [9.31, 2.41, 19.76], [1.56, 2.56, 19.78], [2.85, 7.46, 19.92], [5.18, 0.0, 19.98], [8.64, 4.89, 19.98], [4.06, 2.31, 20.03], [5.35, 7.21, 20.18], [7.97, 7.36, 20.2], [11.19, 4.98, 20.25], [5.35, 3.56, 21.85], [10.98, 8.58, 21.97], [1.06, 1.37, 21.94], [6.31, 1.11, 21.99], [8.8, 1.46, 22.11], [1.9, 6.35, 22.09], [5.86, 8.79, 22.15], [7.87, 3.9, 22.21], [4.43, 5.89, 22.24], [8.48, 8.68, 22.31], [1.01, 4.86, 23.9], [4.25, 2.66, 23.88], [5.0, 0.14, 24.01], [7.72, 7.07, 24.18], [1.72, 2.42, 24.18], [5.17, 7.4, 24.21], [2.61, 7.62, 24.28], [8.83, 4.8, 24.34], [9.54, 2.28, 24.44], [5.92, 19.53, 24.52], [1.91, 5.92, 26.09], [5.97, 8.88, 26.13], [6.13, 1.2, 25.97], [4.53, 6.06, 26.3], [5.1, 3.52, 26.14], [8.46, 8.29, 26.43], [7.62, 3.89, 26.42], [2.51, 3.41, 26.4], [9.76, 6.09, 26.35], [8.57, 1.45, 26.65], [7.85, 14.58, 7.22], [11.22, 12.31, 7.21], [11.9, 9.98, 7.07], [3.97, 16.46, 7.48], [8.7, 12.25, 7.29], [12.08, 17.17, 7.22], [9.74, 17.75, 7.51], [5.4, 14.47, 7.45], [6.26, 12.11, 7.75], [9.56, 9.88, 7.8], [8.82, 15.89, 9.12], [12.8, 18.56, 9.19], [2.46, 10.78, 9.26], [11.46, 15.76, 9.22], [11.97, 13.29, 9.43], [4.99, 18.07, 9.35], [4.1, 13.55, 9.49], [9.36, 13.34, 9.56], [6.31, 15.86, 9.53], [5.01, 11.12, 9.62], [6.07, 19.43, 11.25], [9.33, 17.09, 11.3], [11.92, 17.23, 11.33], [6.3, 12.35, 11.49], [5.19, 14.67, 11.53], [12.09, 9.78, 11.53], [4.03, 16.98, 11.58], [8.8, 12.11, 11.7], [11.42, 12.25, 11.74], [4.28, 9.87, 11.79], [5.35, 18.21, 13.43], [4.06, 13.45, 13.49], [11.42, 16.06, 13.49], [6.3, 15.77, 13.55], [8.8, 16.11, 13.63], [5.35, 11.22, 13.63], [9.31, 13.64, 13.71], [7.88, 18.56, 13.77], [7.88, 10.76, 13.77], [11.93, 13.55, 13.83], [11.33, 19.54, 15.47], [4.28, 17.29, 15.52], [5.02, 14.77, 15.55], [11.19, 11.93, 15.69], [12.09, 17.1, 15.75], [8.64, 12.22, 15.75], [6.08, 12.5, 15.8], [8.8, 19.43, 15.95], [9.54, 16.91, 15.97], [12.85, 14.66, 16.02], [5.35, 10.88, 17.66], [9.4, 13.68, 17.72], [5.94, 15.64, 17.72], [7.97, 10.79, 17.78], [5.02, 18.09, 17.86], [11.93, 13.21, 17.86], [7.52, 18.43, 17.95], [12.76, 18.15, 18.0], [2.85, 10.98, 18.0], [8.47, 16.0, 18.06], [2.63, 14.56, 19.7], [5.85, 12.18, 19.76], [8.47, 12.33, 19.78], [9.76, 17.23, 19.92], [1.73, 9.77, 19.98], [5.18, 14.66, 19.98], [10.97, 12.09, 20.03], [12.26, 16.99, 20.18], [4.51, 17.13, 20.2], [7.74, 14.75, 20.25], [12.25, 13.32, 21.9], [7.51, 18.33, 21.95], [7.99, 11.2, 22.01], [2.86, 10.88, 22.03], [5.36, 11.25, 22.13], [8.8, 16.11, 22.1], [12.76, 18.54, 22.15], [4.42, 13.69, 22.23], [11.32, 15.64, 22.23], [5.02, 18.43, 22.31], [7.96, 14.65, 23.99], [11.2, 12.41, 24.0], [11.95, 9.9, 24.08], [4.27, 16.85, 24.2], [8.65, 12.18, 24.34], [12.07, 17.14, 24.18], [9.52, 17.41, 24.27], [5.41, 14.6, 24.36], [6.08, 12.04, 24.5], [9.41, 9.73, 24.54], [8.81, 15.84, 26.16], [12.82, 18.66, 26.08], [2.55, 10.75, 26.32], [11.44, 15.8, 26.28], [11.96, 13.23, 26.29], [4.95, 18.15, 26.41], [4.08, 13.65, 26.29], [9.4, 13.36, 26.57], [6.29, 15.98, 26.45], [5.09, 11.2, 26.73], [7.31, 14.51, 39.11], [8.61, 18.52, 38.6], [4.54, 15.12, 35.9], [8.73, 15.81, 35.35], [4.66, 12.47, 32.62], [6.1, 16.34, 32.01], [9.27, 16.11, 29.08], [6.44, 13.14, 28.79], [10.19, 11.25, 39.11], [11.49, 15.26, 38.6], [7.42, 11.86, 35.9], [11.61, 12.55, 35.35], [7.58, 9.23, 32.5], [8.97, 13.05, 31.99], [12.28, 13.03, 29.21], [9.44, 10.3, 28.42], [2.7, 7.99, 39.11], [4.0, 12.0, 38.6], [10.3, 8.6, 35.9], [4.13, 9.29, 35.35], [10.43, 5.93, 32.47], [11.79, 9.82, 32.01], [4.64, 9.76, 29.32], [1.82, 7.08, 28.75], [5.58, 4.73, 39.11], [6.88, 8.75, 38.6], [2.81, 5.34, 35.9], [7.01, 6.03, 35.35], [2.87, 2.67, 32.48], [4.37, 6.57, 32.11], [7.56, 6.75, 28.99], [4.73, 3.71, 29.02], [8.46, 1.48, 39.11], [9.76, 5.49, 38.6], [5.69, 2.09, 35.9], [9.88, 2.78, 35.35], [9.15, 19.0, 32.56], [7.28, 3.3, 32.14], [10.26, 3.12, 28.85], [7.54, 0.15, 29.06], [4.43, 17.76, 39.11], [2.27, 2.23, 38.6], [12.03, 18.37, 35.9], [5.85, 19.06, 35.35], [12.11, 15.77, 32.53], [10.17, 0.06, 32.11], [3.04, 0.02, 28.59], [3.7, 16.65, 28.77]], "largest_force_eV_per_A": 0.059}, "run_times": ["structure search with the learned potential PET-MAD and D3 (248 atoms): 499 s on 16 vCPUs (AMD EPYC).", "r²SCAN+rVV10 potentials and edges of a bulk crystal in our DFT code (40 atoms): 16 s on 16 vCPUs (Intel Xeon).", "HSE06 band edges of a bulk crystal in our DFT code (40 atoms): 53 s on 16 vCPUs (Intel Xeon).", "r²SCAN+rVV10 relaxation of a slab in our DFT code, 4 runs (200 to 248 atoms): 227 to 3,084 s each on 16 vCPUs (AMD EPYC, Intel Xeon).", "r²SCAN+rVV10 single point of a slab in our DFT code, 5 runs (48 to 248 atoms): 81 to 690 s each on 16 vCPUs (Intel Xeon).", "r²SCAN+rVV10 relaxation of a slab in our DFT code (48 atoms): 141 s on 16 vCPUs (Intel Xeon)."]}